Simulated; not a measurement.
{"material": "Fm-3m PtSn₂(111) on R-3m SmSI(0001)", "family": "metals on semiconductors and insulators", "design": {"substrate": "SmSI", "film": "PtSn2", "fit": 1}, "method": "One abrupt interface between two stoichiometric slabs in vacuum, at 0 K, with the film strained to the substrate. Indices are on the axes of each space group's standard setting. Each crystal was relaxed beforehand in r²SCAN+rVV10 in VASP. The learned potential PET-MAD ranked its faces and endings, and with D3 chose the arrangement, and but for magnetic metals and some other magnets set the film's thinning and inner displacements and each slab's far face, which DFT holds as they are. r²SCAN+rVV10 in our DFT code (PAW, 480 eV, dipole correction) relaxed up to 6 Å on each side of the interface, and the same atoms of each slab alone, for up to three pairs of endings. The values are those of the pair with the highest work of separation less the cost of its two cuts, which is the potential's less what the bare slabs gain in DFT. Band edges are those of the unstrained bulk crystals in HSE06, plus any spin–orbit shift from r²SCAN in VASP, lined up by the atoms' potentials in each slab's middle, and followed to the interface along any field there.", "check_against_measurements": {"summary": "The barriers were compared with published measurements on 249 pairs, whatever face was measured and with a pair's two barriers related by its measured gap, and were 0.45 eV off for electrons and 0.53 for holes (root mean square), with the largest misses on wide gaps. Their differences between two substrates under one metal beat predicting none, though for electrons only narrowly without the gaps of over 5 eV, but those between two metals on one substrate didn't: they were 0.44 eV off against 0.38, though 70% of those measured at 0.2 eV or more had the right sign. The works were compared with those of 62 pairs, mostly from liquid drops on ceramics or glass and then raised by 28% (the median by which the solid metals' calculated surface energies exceed their liquids' measured surface tensions), and were 0.76 J/m² too high on average, most of all on nitrides, SiC and diamond, and their differences were worse than predicting none (1.04 against 0.54 J/m²). The dipole is unchecked. Where two metals' barriers were calculated to differ by 0.65 eV or more, the measured difference was typically a third of that, so a ranking of metals is the calculation's, and may not hold in real contacts. The 25 electron barriers that were calculated at 0.6 eV or less, with 1.5 eV or more for holes, were 0.5 eV too low on average. About a fifth of the library was added after this comparison: most of its magnets, ordered alloys and semimetals, every crystal of over 24 atoms, and those with Pr, Nd or a noble gas. Eleven electron barriers with those metals, seven of them Cr's, were then 0.77 eV off, or 0.43 without Cr on BN, which was 2.2 eV too low. Three more were stopped unfinished.", "properties": {"electron barrier": {"bar": "missed, with an error in a change of substrate of 0.63 eV, against a bar of 0.40 and 1.31 for predicting no change", "least_change_taken_as_resolved": "0.65 eV"}, "hole barrier": {"bar": "missed, with an error in a change of substrate of 0.80 eV, against a bar of 0.40 and 1.71 for predicting no change", "least_change_taken_as_resolved": "0.8 eV"}}, "failed": {"a barrier's change between two metals on one substrate": "an error of 0.44 eV, against a bar of 0.40 and 0.38 for predicting no change", "work of separation": "an error in a change of 1.04 J/m², against a bar of 0.45 and 0.54 for predicting no change"}}, "known_limit": "Against measurements of liquid metals on crystals with a gap, this method's works of separation did worse than predicting no change. They are those of ideal, clean faces, and can be many times the measured ones, above all on diamond, SiC and nitrides. Where our DFT code holds a lanthanide's 4f shell in the core, it uses pslibrary's PAW files with an added f projector. That projector was set by agreement with VASP, so a repeat in VASP isn't wholly independent.", "warnings": ["The 4f electrons of Sm are held in the core, as for a trivalent atom, by pslibrary's PAW files with an added f projector that was set by agreement with VASP.", "Nothing tests how far the two crystals would react in time, or whether this interface could be grown. Other faces, endings or oxygen contents can give very different values."], "substrate": {"formula": "SmSI", "space_group": "R-3m", "lattice_lengths_A": [4.557, 4.557, 32.732], "face": "(0001)", "cells_in_the_ending": 1, "outer_planes_before_relaxing": "I, Sm at 2.0 Å, S at 2.8 Å", "on_the_relaxed_bare_face": "each element's outermost atom lies at a depth of 0.0 Å for I, 2.0 Å for Sm and 2.8 Å for S", "hse06_gap_eV": 3.18, "r2scan_rvv10_gap_without_spin_orbit_coupling_eV": 2.68, "spin_orbit_coupling_included": true, "bare_ionisation_energy_eV": 6.58, "bare_electron_affinity_eV": 3.4}, "film": {"formula": "PtSn2", "space_group": "Fm-3m", "lattice_lengths_A": [6.455, 6.455, 6.455], "face": "(111)", "cells_in_the_ending": 1, "outer_planes_before_relaxing": "Sn, Pt at 0.9 Å, Sn at 1.9 Å", "on_the_relaxed_bare_face": "each element's outermost atom lies at a depth of 0.0 Å for Sn and 1.1 Å for Pt", "note": "The lattice lengths are the unstrained crystal's, and the bare levels the strained film's.", "bare_work_function_eV": 4.32}, "fit": "1 cell of PtSn₂(111) on 1 of SmSI(0001), with [1-10] along [1-210], in 18.0 Å² and 24 atoms; the film is strained by −0.2% and −0.2% in the plane and +0.4% along its normal", "values": {"electron_barrier_eV": 0.7, "hole_barrier_eV": 2.48, "work_of_separation_J_per_m2": 0.29, "shortest_distance_across_A": 3.93, "interface_dipole_eV": 0.22}, "standard_errors": {}, "definitions": {"electron_barrier_eV": "The substrate's conduction edge less the Fermi level.", "hole_barrier_eV": "The Fermi level less the substrate's valence edge.", "work_of_separation_J_per_m2": "The energy to part the interface into two relaxed slabs, with the film still strained.", "shortest_distance_across_A": "The shortest distance between an atom of the substrate and one of the film.", "interface_dipole_eV": "How far joining raises the film's levels against the substrate's, from where a common vacuum level puts them."}, "search": ["the learned potential PET-MAD, with D3's dispersion, relaxed 32 placings, and has a work of separation of 0.39 J/m² for this one", "SmSI ends, before relaxing and in one cell of its face, in I, Sm at 2.0 Å, S at 2.8 Å", "PtSn₂ ends, before relaxing and in one cell of its face, in Sn, Pt at 0.9 Å, Sn at 1.9 Å", "the potential has no spin, and was given Y in place of Sm"], "other_endings": [], "bonding": "shortest distance across 3.93 Å (Sn–I, the film's atom first); contacts within 1.17 times their covalent radii and 0.7 Å of both atoms' shortest: none", "structure": {"cell_A": [[4.557, 0.0, 0.0], [-2.278, 3.946, 0.0], [0.0, 0.0, 48.0]], "symbols": "I Sm S S Sm I I Sm S S Sm I Sn Pt Sn Sn Pt Sn Sn Pt Sn Sn Pt Sn", "substrate_atoms": 12, "positions_from_the_learned_potential_A": [[-0.0, 0.0, 6.87], [-0.0, 2.63, 8.81], [2.28, 1.32, 9.53], [-0.0, 2.63, 11.54], [2.28, 1.32, 12.3], [0.0, 0.0, 14.3], [-0.0, 2.63, 17.62], [2.28, 1.32, 19.62], [0.0, 0.0, 20.38], [2.28, 1.32, 22.42], [4.56, 0.0, 23.08], [-0.01, 2.64, 25.08], [-0.04, 2.65, 41.13], [4.52, 0.02, 40.03], [2.24, 1.34, 39.24], [4.52, 0.03, 37.32], [2.24, 1.34, 36.4], [-0.04, 2.66, 35.46], [2.24, 1.34, 33.6], [-0.04, 2.66, 32.67], [4.52, 0.03, 31.73], [-0.04, 2.65, 29.83], [4.52, 0.02, 29.02], [2.24, 1.34, 27.98]], "relaxed_positions_A": [[-0.0, 0.0, 6.87], [-0.0, 2.63, 8.81], [2.28, 1.32, 9.53], [0.0, 2.63, 11.54], [2.28, 1.32, 12.3], [0.0, 0.0, 14.3], [0.0, 2.63, 17.62], [2.28, 1.32, 19.62], [0.0, 0.0, 20.38], [2.28, 1.32, 22.44], [4.56, 0.0, 23.18], [0.0, 2.63, 25.17], [-0.05, 2.65, 41.22], [4.51, 0.02, 40.12], [2.23, 1.34, 39.33], [4.5, 0.03, 37.41], [2.23, 1.35, 36.49], [-0.05, 2.66, 35.55], [2.23, 1.35, 33.69], [-0.06, 2.67, 32.75], [4.5, 0.04, 31.84], [-0.04, 2.66, 29.91], [4.52, 0.02, 29.16], [2.27, 1.32, 28.1]], "largest_force_eV_per_A": 0.034}, "run_times": ["structure search with the learned potential PET-MAD and D3 (24 atoms): 56 s on 16 vCPUs (Intel Xeon).", "r²SCAN+rVV10 potentials and edges of a bulk crystal in our DFT code (6 atoms): 8 s on 16 vCPUs (AMD EPYC).", "HSE06 band edges of a bulk crystal in our DFT code (6 atoms): 45 s on 16 vCPUs (AMD EPYC).", "r²SCAN+rVV10 relaxation of a slab in our DFT code, 3 runs (12 to 24 atoms): 28 to 72 s each on 16 vCPUs (Intel Xeon).", "r²SCAN+rVV10 single point of a slab in our DFT code, 3 runs (12 to 24 atoms): 19 to 65 s each on 16 vCPUs (Intel Xeon)."]}